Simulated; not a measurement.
{"formula": "Pd4GeAs", "space_group": "Pnma", "property": "plasma frequency and Fermi velocity", "method": {"name": "r²SCAN", "program": "The DFT code and BoltzTraP2 26.3.1", "known_error": "In our tests on 28 metals, its plasma frequencies missed the measured ones by 13% in the median and were mostly too high, most of all in the magnets Fe and FeSn, at 1.7 and 2.6 times the measured."}, "notes": ["BoltzTraP2 interpolated the bands from 4830 irreducible k-points. The sums over the Fermi surface are at 300 K, without spin–orbit coupling. The plasma frequency is Drude's, unscreened. All electrons are taken to have one mean free path λ, which isn't calculated. Correlations that make electrons heavier are left out."], "caution": "The crystal's structure or ground state is in some doubt; see the notes after the results.", "structure": {"cell": {"a": 6.619, "b": 3.554, "c": 15.66}, "sites": [["Pd", "4c", 0.0133, 0.25, 0.0708], ["Pd", "4c", 0.0698, 0.25, 0.788], ["Pd", "4c", 0.1037, 0.25, 0.3415], ["Pd", "4c", 0.1371, 0.25, 0.5495], ["Ge", "4c", 0.2552, 0.25, 0.9409], ["As", "4c", 0.2415, 0.25, 0.1924]], "relaxed_in": "r²SCAN", "starting_structure": "a guess, made by putting other elements into another crystal's structure, and relaxing or resizing it with learned potentials"}, "values": {"plasma_frequency_eV": 3.4, "rms_fermi_velocity_1e5_m_per_s": 4.57, "resistivity_times_mean_free_path_1e-16_ohm_m2": 21.9, "lowest_plasma_frequency_eV": 3.19, "highest_plasma_frequency_eV": 3.58, "resistivity_times_mean_free_path_along_best_axis_1e-16_ohm_m2": 19.1, "resistivity_times_mean_free_path_along_worst_axis_1e-16_ohm_m2": 25.9}, "ground_state": {"method": "r²SCAN", "program": "dft", "energy_above_hull_meV_per_atom": 0, "magnetic_order": "none"}, "notes_on_the_results": {"notes": ["The plasma frequency is 3.58 eV along a, 3.41 along c and 3.19 along b, with a root mean square of 3.40. On their own k-mesh, these sums have 0.32 states per eV and atom at the Fermi level.", "The resistivity times λ is 19.1 × 10⁻¹⁶ Ω m² along a, 21.8 along c and 25.9 along b, with a harmonic mean of 21.9.", "The remaining notes are on the crystal's structure and ground state.", "Learned potentials relaxed some other structures of this formula and put them higher, and DFT didn't calculate them, so one may still be lower."]}, "run_times": {"this_property": ["r²SCAN single point with band energies, 24 runs (24 atoms, 140 k-points): from 41 s (bands at 51 k-points) to 6.2 min (bands at 483 k-points) on 16 vCPUs, summing to 50 min.", "BoltzTraP2, band interpolation and Boltzmann transport, 5 runs (24 atoms, 8 bands): from 2 s (51 irreducible k-points) to 20 s (1,805 irreducible k-points) on 4 vCPUs (AMD EPYC), summing to 31 s.", "BoltzTraP2, band interpolation and Boltzmann transport (24 atoms, 8 bands, 4,830 irreducible k-points): 70 s on 32 vCPUs (AMD EPYC).", "Together these used 14 vCPU-hours."]}}